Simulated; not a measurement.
{"material": "R-3 CaSnO₃(10-14) on Pm-3m ScF₃(110)", "family": "junctions of semiconductors and insulators", "design": {"substrate": "ScF3", "film": "CaSnO3 R-3", "fit": 1}, "method": "One abrupt interface between two stoichiometric slabs in vacuum, at 0 K, with the film strained to the substrate. Each crystal was relaxed beforehand in r²SCAN+rVV10 in VASP. The learned potential PET-MAD ranked its faces and endings, and with D3 chose the arrangement, and but for a ferromagnet set the film's thinning and inner displacements and each slab's far face, which DFT holds as they are. r²SCAN+rVV10 in our DFT code (PAW, 480 eV, dipole correction) relaxed up to 6 Å on each side of the interface, and the same atoms of each slab alone, for up to three pairs of endings. The values are those of the pair with the highest work of separation less what its two cuts cost in the potential. Band edges are those of the unstrained bulk crystals in HSE06, plus any spin–orbit shift from r²SCAN in VASP, lined up by the atoms' potentials in each slab's middle, and followed to the interface along any field there.", "check_against_measurements": {"summary": "The valence offsets were compared with published measurements on 103 pairs, whatever face was measured, and the conduction offsets on 40, many of them derived from measured gaps. They were 0.91 and 0.93 eV off (root mean square). Half of the valence offsets were within 0.38 eV, but 19 missed by over 1 eV, and the worst by 3.9 eV. Sorted afterwards, those with a face that is said to be made neutral by a partly filled plane, or with a warning of a field, did no better than predicting no change, and those with a gap of over 6 eV were about 1.2 eV off. The work and the dipole are unchecked. About a fifth of the library was added after this comparison: most of its magnets, ordered alloys and semimetals, every crystal of over 24 atoms, and those with Pr, Nd or a noble gas.", "properties": {"valence offset": {"bar": "missed, with a mean error in a change of 0.92 eV, against a bar of 0.35 and 1.76 for predicting no change", "least_change_taken_as_resolved": "0.95 eV"}, "conduction offset": {"bar": "missed, with a mean error in a change of 0.70 eV, against a bar of 0.35 and 1.42 for predicting no change", "least_change_taken_as_resolved": "0.95 eV"}}}, "known_limit": "An outer plane is only partly filled on ScF₃(110) (which keeps F of a plane of F₂). Such a face's bare levels may be far from a real surface's, and so may the line-up where the crystals hardly bond. The comparison with measurements didn't count these among its partly filled polar planes. Our DFT code often warns that a k-mesh, which is shifted off Γ, lacks the crystal's symmetry. For 107 bulk crystals with that warning, the HSE06 gaps were within 0.1 eV of VASP's. Its effect on the slabs is untested.", "warnings": ["Nothing tests whether the two crystals would react, or whether this interface could be grown. Other faces, endings or oxygen contents can give very different values."], "caution": "Some of these results are doubtful; see the notes after them.", "substrate": {"formula": "ScF3", "space_group": "Pm-3m", "lattice_lengths_A": [4.032, 4.032, 4.032], "face": "(110)", "cells_in_the_ending": 1, "outer_planes_before_relaxing": "F, ScF at 1.4 Å, F₂ at 2.9 Å", "hse06_gap_eV": 8.79, "spin_orbit_coupling_included": false, "bare_ionisation_energy_eV": 12.64, "bare_electron_affinity_eV": 3.85}, "film": {"formula": "CaSnO3", "space_group": "R-3", "lattice_lengths_A": [5.504, 5.504, 15.254], "face": "(10-14)", "cells_in_the_ending": 1, "outer_planes_before_relaxing": "O, SnO₂ at 0.8 Å, Ca at 1.1 Å, CaSn at 1.5 Å", "hse06_gap_eV": 4.8, "spin_orbit_coupling_included": true, "bare_ionisation_energy_eV": 7.88, "bare_electron_affinity_eV": 3.07}, "fit": "1 cell of CaSnO₃(10-14) on 2 of ScF₃(110), with [1-210] along [1-10], in 46.0 Å² and 126 atoms; the film is strained by +3.6% and −0.9% in the plane and −1.0% along its normal", "values": {"valence_offset_eV": 2.15, "conduction_offset_eV": -1.84, "work_of_separation_J_per_m2": 1.67, "shortest_distance_across_A": 2.04, "interface_dipole_eV": -2.62, "alignment": "straddling (type I), with the lower conduction edge in CaSnO₃ and the higher valence edge in CaSnO₃"}, "standard_errors": {}, "definitions": {"valence_offset_eV": "The film's valence edge less the substrate's.", "conduction_offset_eV": "The film's conduction edge less the substrate's.", "work_of_separation_J_per_m2": "The energy to part the interface into two relaxed slabs, with the film still strained.", "shortest_distance_across_A": "The shortest distance between an atom of the substrate and one of the film.", "interface_dipole_eV": "How far joining raises the film's levels against the substrate's, from where a common vacuum level puts them."}, "search": ["the learned potential PET-MAD, with D3's dispersion, relaxed 32 placings, and has a work of separation of 1.64 J/m² for this one", "ScF₃ ends, before relaxing and in one cell of its face, in F, ScF at 1.4 Å, F₂ at 2.9 Å", "CaSnO₃ ends, before relaxing and in one cell of its face, in O, SnO₂ at 0.8 Å, Ca at 1.1 Å, CaSn at 1.5 Å"], "other_endings": [], "bonding": "shortest distance across 2.04 Å (O–Sc, the film's atom first); contacts within 1.17 times their covalent radii and 0.7 Å of both atoms' shortest: O–Sc 6.5 per nm² at 2.04–2.68 Å, Sn–F 2.2 per nm² at 2.11 Å, Ca–F 6.5 per nm² at 2.19–2.33 Å", "structure": {"cell_A": [[0.0, 5.701, 0.0], [-8.063, 0.0, 0.0], [0.0, 0.0, 53.76]], "symbols": "F Sc F F F Sc F F F Sc F F F Sc F F F Sc F F F Sc F F F Sc F F F Sc F F F Sc F F F Sc F F F Sc F F F Sc F F F Sc F F F Sc F F O O O Sn Ca Ca Sn O O O O O O Sn Ca Ca Sn O O O O O O Sn Ca Ca Sn O O O O O O Sn Ca Ca Sn O O O O O O Sn Ca Ca Sn O O O O O O Sn Ca Ca Sn O O O O O O Sn Ca Ca Sn O O O", "substrate_atoms": 56, "positions_from_the_learned_potential_A": [[-4.03, 0.72, 6.79], [-4.03, 0.01, 8.48], [-2.01, 5.47, 8.5], [-4.03, 4.08, 9.71], [-4.03, 1.38, 9.88], [-4.03, 2.85, 11.27], [-2.01, 2.85, 11.29], [-4.03, 1.43, 12.68], [-4.03, 4.28, 12.68], [-4.03, 0.0, 14.11], [-2.02, 0.0, 14.11], [-4.03, 4.28, 15.53], [-4.03, 1.43, 15.53], [-4.03, 2.85, 16.96], [-2.02, 2.85, 16.96], [-4.03, 1.43, 18.38], [-4.03, 4.28, 18.38], [-4.03, 0.0, 19.81], [-2.02, 0.0, 19.81], [-4.03, 4.28, 21.24], [-4.03, 1.43, 21.24], [-4.01, 2.87, 22.66], [-2.02, 2.75, 22.51], [-4.0, 1.35, 23.97], [-3.73, 4.15, 24.24], [-4.25, 0.03, 25.41], [-1.93, 5.45, 25.78], [-3.41, 1.66, 26.62], [-0.0, 0.72, 6.79], [-8.06, 0.01, 8.48], [-6.04, 5.47, 8.5], [-0.0, 4.08, 9.71], [-8.06, 1.38, 9.88], [-8.06, 2.85, 11.27], [-6.04, 2.85, 11.29], [0.0, 1.43, 12.68], [0.0, 4.28, 12.68], [0.0, 0.0, 14.11], [-6.05, 0.0, 14.11], [0.0, 4.28, 15.53], [0.0, 1.43, 15.53], [0.0, 2.85, 16.96], [-6.05, 2.85, 16.96], [0.0, 1.43, 18.38], [0.0, 4.28, 18.38], [0.0, 0.0, 19.81], [-6.05, 0.0, 19.81], [0.0, 4.28, 21.24], [0.0, 1.43, 21.24], [-0.01, 2.83, 22.64], [-6.05, 2.86, 22.71], [-0.08, 1.47, 24.15], [-0.36, 4.24, 24.01], [-7.89, 5.58, 25.34], [-6.04, 5.06, 24.6], [-6.06, 1.15, 26.09], [-4.94, 4.82, 46.97], [-7.71, 3.64, 46.35], [-3.94, 2.18, 46.25], [-5.76, 3.22, 46.0], [-1.92, 3.19, 45.89], [-8.0, 0.08, 45.61], [-4.34, 0.32, 45.49], [-6.19, 1.33, 45.19], [-2.34, 5.35, 45.26], [-5.29, 4.38, 44.37], [-1.11, 1.94, 44.16], [-3.95, 0.96, 43.48], [-0.18, 4.98, 43.42], [-2.05, 0.28, 43.21], [-6.22, 0.31, 42.94], [-4.47, 3.1, 42.72], [-0.6, 3.12, 42.54], [-2.46, 4.13, 42.33], [-6.76, 2.44, 42.22], [-1.57, 1.45, 41.57], [-5.48, 4.77, 41.2], [-0.29, 3.79, 40.54], [-4.58, 2.11, 40.47], [-6.44, 3.11, 40.24], [-2.56, 3.13, 40.04], [-0.8, 0.24, 39.79], [-4.99, 0.26, 39.59], [-6.85, 1.26, 39.36], [-3.07, 5.27, 39.28], [-5.95, 4.3, 38.62], [-1.79, 1.92, 38.25], [-4.67, 0.94, 37.59], [-0.89, 4.96, 37.52], [-2.75, 0.26, 37.29], [-6.94, 0.28, 37.09], [-5.17, 3.09, 36.84], [-1.3, 3.11, 36.64], [-3.16, 4.11, 36.41], [-7.45, 2.42, 36.34], [-2.26, 1.45, 35.68], [-6.17, 4.77, 35.3], [-0.98, 3.79, 34.65], [-5.27, 2.11, 34.57], [-7.13, 3.11, 34.34], [-3.25, 3.13, 34.14], [-1.49, 0.24, 33.89], [-5.68, 0.26, 33.69], [-7.54, 1.26, 33.46], [-3.76, 5.27, 33.39], [-6.64, 4.3, 32.73], [-2.48, 1.92, 32.36], [-5.36, 0.93, 31.71], [-1.59, 4.94, 31.63], [-3.44, 0.24, 31.39], [-7.65, 0.27, 31.22], [-5.85, 3.08, 30.97], [-2.0, 3.1, 30.72], [-3.85, 4.11, 30.49], [-0.09, 2.4, 30.45], [-2.96, 1.42, 29.77], [-6.83, 4.7, 29.51], [-1.68, 3.76, 28.72], [-5.93, 2.07, 28.79], [-7.81, 3.07, 28.45], [-3.96, 3.07, 28.2], [-2.14, 0.23, 27.96], [-6.32, 0.23, 27.98], [-0.11, 1.23, 27.64], [-4.52, 5.12, 27.39], [-7.41, 4.42, 26.95]], "relaxed_positions_A": [[-4.03, 0.72, 6.79], [-4.03, 0.01, 8.48], [-2.01, 5.47, 8.5], [-4.03, 4.08, 9.71], [-4.03, 1.38, 9.88], [-4.03, 2.85, 11.27], [-2.01, 2.85, 11.29], [-4.03, 1.43, 12.68], [-4.03, 4.28, 12.68], [-4.03, 0.0, 14.11], [-2.02, 0.0, 14.11], [-4.03, 4.28, 15.53], [-4.03, 1.43, 15.53], [-4.03, 2.85, 16.96], [-2.02, 2.85, 16.96], [-4.03, 1.43, 18.38], [-4.03, 4.28, 18.38], [-4.03, 0.0, 19.81], [-2.02, 0.0, 19.81], [-4.03, 4.28, 21.24], [-4.03, 1.43, 21.24], [-4.01, 2.87, 22.66], [-2.02, 2.74, 22.51], [-4.01, 1.35, 23.97], [-3.72, 4.14, 24.24], [-4.26, 0.02, 25.41], [-1.92, 5.44, 25.77], [-3.41, 1.65, 26.6], [-0.0, 0.72, 6.79], [-8.06, 0.01, 8.48], [-6.04, 5.47, 8.5], [-0.0, 4.08, 9.71], [-8.06, 1.38, 9.88], [-8.06, 2.85, 11.27], [-6.04, 2.85, 11.29], [0.0, 1.43, 12.68], [0.0, 4.28, 12.68], [0.0, 0.0, 14.11], [-6.05, 0.0, 14.11], [0.0, 4.28, 15.53], [0.0, 1.43, 15.53], [0.0, 2.85, 16.96], [-6.05, 2.85, 16.96], [0.0, 1.43, 18.38], [0.0, 4.28, 18.38], [0.0, 0.0, 19.81], [-6.05, 0.0, 19.81], [0.0, 4.28, 21.24], [0.0, 1.43, 21.24], [-0.01, 2.83, 22.64], [-6.05, 2.86, 22.71], [-0.07, 1.48, 24.16], [-0.38, 4.26, 23.99], [-7.89, 5.57, 25.33], [-6.04, 5.06, 24.57], [-6.06, 1.15, 26.08], [-4.94, 4.82, 46.95], [-7.71, 3.64, 46.32], [-3.93, 2.18, 46.23], [-5.76, 3.22, 45.98], [-1.91, 3.19, 45.87], [-7.99, 0.08, 45.59], [-4.33, 0.32, 45.47], [-6.18, 1.33, 45.17], [-2.33, 5.35, 45.24], [-5.29, 4.38, 44.35], [-1.11, 1.95, 44.14], [-3.95, 0.97, 43.46], [-0.18, 4.98, 43.4], [-2.04, 0.28, 43.19], [-6.21, 0.31, 42.92], [-4.46, 3.1, 42.7], [-0.6, 3.12, 42.52], [-2.45, 4.13, 42.31], [-6.75, 2.44, 42.2], [-1.57, 1.45, 41.55], [-5.47, 4.78, 41.18], [-0.28, 3.79, 40.52], [-4.57, 2.11, 40.45], [-6.43, 3.11, 40.22], [-2.56, 3.13, 40.02], [-0.79, 0.24, 39.76], [-4.98, 0.26, 39.56], [-6.84, 1.27, 39.34], [-3.06, 5.28, 39.26], [-5.94, 4.3, 38.6], [-1.78, 1.92, 38.23], [-4.66, 0.94, 37.57], [-0.88, 4.96, 37.5], [-2.74, 0.26, 37.27], [-6.93, 0.28, 37.07], [-5.17, 3.09, 36.82], [-1.29, 3.11, 36.62], [-3.15, 4.12, 36.39], [-7.44, 2.43, 36.31], [-2.25, 1.45, 35.66], [-6.16, 4.78, 35.28], [-0.97, 3.79, 34.63], [-5.26, 2.11, 34.55], [-7.12, 3.11, 34.32], [-3.24, 3.13, 34.12], [-1.48, 0.24, 33.87], [-5.67, 0.26, 33.67], [-7.53, 1.27, 33.44], [-3.75, 5.28, 33.37], [-6.63, 4.3, 32.71], [-2.47, 1.92, 32.34], [-5.35, 0.93, 31.69], [-1.58, 4.94, 31.6], [-3.43, 0.25, 31.38], [-7.65, 0.28, 31.21], [-5.85, 3.08, 30.96], [-2.0, 3.1, 30.71], [-3.85, 4.11, 30.48], [-0.09, 2.41, 30.43], [-2.96, 1.42, 29.75], [-6.83, 4.71, 29.5], [-1.68, 3.75, 28.7], [-5.93, 2.07, 28.77], [-7.81, 3.07, 28.44], [-3.96, 3.07, 28.18], [-2.15, 0.23, 27.95], [-6.33, 0.23, 27.97], [-0.11, 1.23, 27.63], [-4.54, 5.12, 27.38], [-7.4, 4.42, 26.94]], "largest_force_eV_per_A": 0.053}, "notes_on_the_results": {"warnings": ["The interface has rearranged, moving an atom of F in ScF₃ by 2.2 Å. The work includes that, and another search could end elsewhere."]}, "run_times": ["structure search with the learned potential PET-MAD and D3 (126 atoms): 361 s on 16 vCPUs (AMD EPYC).", "r²SCAN+rVV10 potentials and edges of a bulk crystal in our DFT code, 2 runs (4 to 10 atoms): 6 s each on 16 vCPUs (AMD EPYC).", "HSE06 band edges of a bulk crystal in our DFT code, 2 runs (4 to 10 atoms): 5 to 25 s each on 16 vCPUs (AMD EPYC, Intel Xeon).", "r²SCAN+rVV10 relaxation of a slab in our DFT code, 3 runs (56 to 126 atoms): 48 to 190 s each on 16 vCPUs (AMD EPYC, Intel Xeon).", "r²SCAN+rVV10 single point of a slab in our DFT code, 3 runs (56 to 126 atoms): 25 to 174 s each on 16 vCPUs (AMD EPYC)."]}